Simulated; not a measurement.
{"material": "amorphous Si₅₈Y₃₇Ti₅ oxynitride with 12% N", "family": "silicate, aluminate and oxynitride glasses", "design": {"Al": 0, "Mg": 0, "Sr": 0, "La": 0, "Y": 37, "Sc": 0, "Ta": 0, "Ti": 5, "nitrogen": 12}, "nominal_atomic_percent": {"Si": 21.38, "Y": 13.64, "Ti": 1.84, "O": 55.55, "N": 7.58}, "method": "One small cell of this glass, which a learned potential quenched from the melt. r²SCAN in the DFT code relaxed the atoms without spin, in a cell whose volume the potential had set, and HSE06 was run on the result. A gap lies between a cell's highest filled and lowest empty levels at Γ, so tail and defect states count. The formation energy is from the elements' crystals and O₂ and N₂ molecules, with no correction. The quench is many orders of magnitude faster than any real melt's, and the glass has no hydrogen or pores, so a deposited film may be denser or lighter. This composition may crystallise, unmix or lose nitrogen when it is really melted.", "check_against_measurements": "None of these values has been checked against measurements.", "atoms_in_the_cell": {"N": 6, "O": 45, "Si": 17, "Ti": 1, "Y": 12}, "shows_crystalline_order": false, "formation_energy_ev_per_atom": -3.067, "r2scan_gap_ev": 3.007, "hse06_gap_ev": 4.158, "relaxation": {"converged": true, "steps": 5, "energy_change_ev": -0.101, "largest_force_left_ev_per_angstrom": 0.056}, "structure_from_the_learned_potential": {"cubic_cell_side_angstrom": 10.316, "positions_angstrom": {"N": [[1.165, 4.339, 8.759], [2.196, 6.976, 1.314], [0.473, 6.735, 8.65], [2.264, 2.431, 0.155], [7.52, 1.538, 4.208], [0.11, 5.131, 6.095]], "O": [[4.308, 0.797, 8.222], [3.262, 6.754, 4.789], [7.068, 4.227, 4.625], [8.753, 8.682, 0.914], [4.986, 7.449, 0.812], [3.693, 4.392, 5.695], [1.831, 1.545, 2.807], [7.519, 3.475, 2.123], [1.532, 1.699, 7.856], [9.484, 3.457, 3.944], [4.788, 1.265, 3.612], [3.62, 9.015, 2.585], [5.942, 6.539, 5.431], [6.214, 9.392, 7.849], [2.318, 4.826, 3.241], [8.529, 10.066, 5.958], [10.273, 0.7, 4.315], [9.038, 1.139, 1.513], [7.133, 1.364, 8.482], [2.522, 0.438, 5.241], [3.261, 9.398, 0.19], [3.168, 6.921, 8.861], [3.598, 4.818, 0.304], [8.591, 8.316, 8.108], [6.674, 4.212, 9.756], [8.723, 5.032, 8.259], [6.389, 6.477, 8.258], [7.676, 6.371, 0.178], [6.803, 10.284, 0.957], [1.372, 2.766, 5.138], [3.882, 8.347, 6.815], [6.918, 6.269, 2.824], [5.964, 9.566, 4.858], [9.443, 2.6, 6.498], [4.879, 5.087, 3.453], [0.228, 5.176, 1.637], [10.005, 2.237, 9.661], [0.552, 6.732, 3.673], [8.603, 6.884, 4.735], [0.185, 7.812, 6.229], [5.616, 1.406, 6.21], [8.406, 9.529, 3.258], [3.981, 3.511, 8.429], [0.624, 9.491, 8.179], [4.895, 2.509, 0.588]], "Si": [[8.714, 0.316, 4.471], [10.124, 6.6, 5.198], [0.004, 5.254, 7.918], [7.418, 5.492, 9.1], [5.956, 0.881, 4.635], [3.707, 3.285, 10.014], [5.854, 0.66, 7.723], [10.227, 3.52, 5.467], [1.46, 1.287, 4.367], [3.472, 5.239, 4.33], [1.21, 2.667, 9.129], [7.846, 3.142, 3.678], [6.322, 5.602, 4.179], [3.526, 8.118, 1.214], [10.187, 8.088, 7.857], [8.276, 10.04, 1.678], [1.429, 5.958, 2.447]], "Ti": [[2.003, 5.985, 9.776]], "Y": [[7.125, 2.198, 0.278], [5.627, 5.326, 1.178], [8.864, 6.877, 2.197], [2.872, 9.399, 8.361], [6.904, 8.398, 9.778], [3.35, 2.375, 6.688], [0.309, 2.728, 1.576], [9.461, 0.94, 7.774], [7.289, 8.201, 6.203], [4.341, 6.234, 7.104], [3.668, 0.893, 1.689], [3.81, 8.895, 4.759]]}}, "structure_relaxed_by_dft": {"cubic_cell_side_angstrom": 10.316, "positions_angstrom": {"N": [[1.177, 4.336, 8.756], [2.222, 6.972, 1.304], [0.473, 6.733, 8.643], [2.249, 2.418, 0.147], [7.531, 1.541, 4.186], [0.1, 5.136, 6.088]], "O": [[4.333, 0.804, 8.219], [3.246, 6.75, 4.819], [7.055, 4.232, 4.608], [8.722, 8.664, 0.926], [4.996, 7.464, 0.8], [3.694, 4.397, 5.711], [1.834, 1.558, 2.827], [7.557, 3.47, 2.11], [1.546, 1.694, 7.858], [9.488, 3.466, 3.941], [4.806, 1.285, 3.611], [3.647, 9.011, 2.595], [5.937, 6.547, 5.423], [6.212, 9.368, 7.823], [2.317, 4.825, 3.26], [8.539, 10.056, 5.951], [10.283, 0.711, 4.328], [9.036, 1.123, 1.507], [7.146, 1.322, 8.494], [2.532, 0.452, 5.249], [3.275, 9.413, 0.203], [3.168, 6.94, 8.919], [3.58, 4.806, 0.32], [8.601, 8.286, 8.085], [6.641, 4.21, 9.745], [8.721, 5.021, 8.26], [6.38, 6.46, 8.253], [7.665, 6.361, 0.16], [6.795, 10.295, 0.968], [1.372, 2.777, 5.158], [3.828, 8.367, 6.848], [6.907, 6.27, 2.819], [5.979, 9.566, 4.838], [9.422, 2.617, 6.493], [4.866, 5.101, 3.451], [0.273, 5.156, 1.622], [9.995, 2.24, 9.644], [0.553, 6.732, 3.65], [8.618, 6.875, 4.701], [0.188, 7.811, 6.206], [5.632, 1.382, 6.206], [8.428, 9.529, 3.261], [3.973, 3.504, 8.447], [0.602, 9.494, 8.165], [4.885, 2.495, 0.595]], "Si": [[8.725, 0.322, 4.462], [10.135, 6.599, 5.181], [0.011, 5.245, 7.923], [7.409, 5.471, 9.086], [5.973, 0.882, 4.63], [3.696, 3.284, 10.036], [5.87, 0.636, 7.713], [10.22, 3.526, 5.469], [1.467, 1.303, 4.391], [3.47, 5.237, 4.345], [1.198, 2.669, 9.123], [7.85, 3.154, 3.672], [6.309, 5.609, 4.174], [3.536, 8.131, 1.216], [10.2, 8.083, 7.836], [8.262, 10.032, 1.683], [1.453, 5.957, 2.441]], "Ti": [[1.977, 6.012, 9.782]], "Y": [[7.12, 2.194, 0.274], [5.601, 5.349, 1.166], [8.868, 6.854, 2.214], [2.842, 9.466, 8.386], [6.897, 8.378, 9.777], [3.379, 2.39, 6.72], [0.326, 2.71, 1.567], [9.444, 0.938, 7.763], [7.296, 8.194, 6.198], [4.305, 6.262, 7.101], [3.671, 0.886, 1.716], [3.803, 8.91, 4.774]]}}, "run_times": ["a learned potential's quench at 7 K/ps in LAMMPS, 4 melts to a run, 4 runs (399 to 401 atoms): 3,886 to 4,923 s each on 4 vCPUs (AMD EPYC).", "a learned potential's quench of 6 small cells in LAMMPS (79 atoms): 286 s on 4 vCPUs (AMD EPYC).", "r²SCAN relaxation, 6 runs (79 to 81 atoms): 27 to 76 s each on 16 vCPUs (AMD EPYC).", "r²SCAN single point, 6 runs (79 to 81 atoms): 7 to 16 s each on 16 vCPUs (AMD EPYC, Intel Xeon).", "HSE06 single point, 6 runs (79 to 81 atoms): 13 to 26 s each on 16 vCPUs (AMD EPYC)."]}